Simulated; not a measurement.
{"material": "P-3m1 BaMg₂Bi₂(0001) on R-3m Bi₂GeTe₄(0001)", "family": "junctions of semiconductors and insulators", "design": {"substrate": "Bi2GeTe4", "film": "BaMg2Bi2", "fit": 1}, "method": "One abrupt interface between two stoichiometric slabs in vacuum, at 0 K, with the film strained to the substrate. Indices are on the axes of each space group's standard setting. Each crystal was relaxed beforehand in r²SCAN+rVV10 in VASP. The learned potential PET-MAD ranked its faces and endings, and with D3 chose the arrangement, and but for magnetic metals and some other magnets set the film's thinning and inner displacements and each slab's far face, which DFT holds as they are. r²SCAN+rVV10 in our DFT code (PAW, 480 eV, dipole correction) relaxed up to 6 Å on each side of the interface, and the same atoms of each slab alone, for up to three pairs of endings. The values are those of the pair with the highest work of separation less the cost of its two cuts, which is the potential's less what the bare slabs gain in DFT. Band edges are those of the unstrained bulk crystals in HSE06, plus any spin–orbit shift, lined up by the atoms' potentials in each slab's middle, and followed to the interface along any field there. The spin–orbit shifts of Bi₂GeTe₄ and BaMg₂Bi₂ are HSE06's own, on that build. They're how far the whole zone's edges move, against the mean potential, when the coupling is turned on.", "check_against_measurements": {"summary": "The valence offsets were compared with published measurements on 103 pairs, whatever face was measured, and the conduction offsets on 40, many of them derived from measured gaps. They were 0.91 and 0.93 eV off (root mean square). Half of the valence offsets were within 0.38 eV, but 19 missed by over 1 eV, and the worst by 3.9 eV. Sorted afterwards, those with a face that is said to be made neutral by a partly filled plane, or with a warning of a field, did no better than predicting no change, and those with a gap of over 6 eV were about 1.2 eV off. The work and the dipole are unchecked. About a fifth of the library was added after this comparison: most of its magnets, ordered alloys and semimetals, every crystal of over 24 atoms, and those with Pr, Nd or a noble gas.", "properties": {"valence offset": {"bar": "missed, with a mean error in a change of 0.92 eV, against a bar of 0.35 and 1.76 for predicting no change", "least_change_taken_as_resolved": "0.95 eV"}, "conduction offset": {"bar": "missed, with a mean error in a change of 0.70 eV, against a bar of 0.35 and 1.42 for predicting no change", "least_change_taken_as_resolved": "0.95 eV"}}}, "known_limit": "Our DFT code often warns that a k-mesh, which is shifted off Γ, lacks the crystal's symmetry. For 107 bulk crystals with that warning, the HSE06 gaps were within 0.1 eV of VASP's. Its effect on the slabs is untested.", "warnings": ["Nothing tests how far the two crystals would react in time, or whether this interface could be grown. Other faces, endings or oxygen contents can give very different values."], "caution": "Some of these results are doubtful; see the notes after them.", "substrate": {"formula": "Bi2GeTe4", "space_group": "R-3m", "lattice_lengths_A": [4.333, 4.333, 42.277], "face": "(0001)", "cells_in_the_ending": 1, "outer_planes_before_relaxing": "Te, Bi at 1.7 Å", "on_the_relaxed_bare_face": "each element's outermost atom lies at a depth of 0.0 Å for Te, 1.7 Å for Bi and 5.5 Å for Ge", "hse06_gap_eV": 0.11, "r2scan_rvv10_gap_without_spin_orbit_coupling_eV": 0.88, "spin_orbit_coupling_included": true, "bare_ionisation_energy_eV": 5.15, "bare_electron_affinity_eV": 5.05}, "film": {"formula": "BaMg2Bi2", "space_group": "P-3m1", "lattice_lengths_A": [4.86, 4.86, 8.248], "face": "(0001)", "cells_in_the_ending": 1, "outer_planes_before_relaxing": "Mg, Bi at 0.9 Å", "on_the_relaxed_bare_face": "each element's outermost atom lies at a depth of 0.0 Å for Mg, 0.5 Å for Bi and 2.8 Å for Ba", "note": "The lattice lengths are the unstrained crystal's, and the bare levels the strained film's.", "hse06_gap_eV": 0.49, "r2scan_rvv10_gap_without_spin_orbit_coupling_eV": 1.05, "spin_orbit_coupling_included": true, "bare_ionisation_energy_eV": 3.73, "bare_electron_affinity_eV": 3.24}, "fit": "3 cells of BaMg₂Bi₂(0001) on 4 of Bi₂GeTe₄(0001), with [01-10] along [1-210], in 65.0 Å² and 101 atoms; the film is strained by +2.9% and +2.9% in the plane and −1.9% along its normal", "values": {"valence_offset_eV": null, "conduction_offset_eV": null, "work_of_separation_J_per_m2": 0.4, "shortest_distance_across_A": 3.01, "interface_dipole_eV": null, "alignment": null}, "standard_errors": {}, "definitions": {"valence_offset_eV": "The film's valence edge less the substrate's.", "conduction_offset_eV": "The film's conduction edge less the substrate's.", "work_of_separation_J_per_m2": "The energy to part the interface into two relaxed slabs, with the film still strained.", "shortest_distance_across_A": "The shortest distance between an atom of the substrate and one of the film.", "interface_dipole_eV": "How far joining raises the film's levels against the substrate's, from where a common vacuum level puts them."}, "search": ["the learned potential PET-MAD, with D3's dispersion, relaxed 32 placings, and has a work of separation of 0.47 J/m² for this one", "Bi₂GeTe₄ ends, before relaxing and in one cell of its face, in Te, Bi at 1.7 Å", "BaMg₂Bi₂ ends, before relaxing and in one cell of its face, in Mg, Bi at 0.9 Å"], "other_endings": [], "bonding": "shortest distance across 3.01 Å (Mg–Te, the film's atom first); contacts within 1.17 times their covalent radii and 0.7 Å of both atoms' shortest: Mg–Te 4.6 per nm² at 3.01–3.03 Å", "structure": {"cell_A": [[8.665, 0.0, 0.0], [-4.333, 7.504, 0.0], [0.0, 0.0, 64.0]], "symbols": "Te Bi Te Ge Te Bi Te Te Bi Te Ge Te Bi Te Te Bi Te Ge Te Bi Te Te Bi Te Ge Te Bi Te Te Bi Te Ge Te Bi Te Te Bi Te Ge Te Bi Te Te Bi Te Ge Te Bi Te Te Bi Te Ge Te Bi Te Mg Bi Ba Bi Mg Mg Bi Ba Bi Mg Mg Bi Ba Bi Mg Mg Bi Ba Bi Mg Mg Bi Ba Bi Mg Mg Bi Ba Bi Mg Mg Bi Ba Bi Mg Mg Bi Ba Bi Mg Mg Bi Ba Bi Mg", "substrate_atoms": 56, "positions_from_the_learned_potential_A": [[2.17, 1.25, 7.19], [-2.16, 3.75, 8.93], [0.0, 2.5, 11.04], [2.17, 1.25, 12.68], [-2.17, 3.75, 14.33], [0.0, 2.5, 16.42], [2.17, 1.25, 18.16], [2.17, 3.75, 21.29], [-0.0, 2.5, 23.03], [2.17, 1.25, 25.12], [0.0, 0.0, 26.77], [0.03, 2.54, 28.46], [2.17, 1.24, 30.53], [4.36, 7.42, 32.28], [0.0, 5.0, 7.19], [0.01, 0.0, 8.93], [-2.16, 6.26, 11.04], [-0.0, 5.0, 12.68], [-4.33, 7.5, 14.33], [-2.17, 6.25, 16.42], [0.0, 5.0, 18.16], [-0.0, 7.5, 21.29], [-2.17, 6.25, 23.03], [-0.0, 5.0, 25.12], [-2.17, 3.75, 26.77], [-2.22, 6.26, 28.46], [-0.0, 4.94, 30.48], [6.5, 3.75, 32.28], [6.5, 1.25, 7.19], [2.17, 3.75, 8.93], [4.33, 2.5, 11.04], [6.5, 1.25, 12.68], [2.17, 3.75, 14.33], [4.33, 2.5, 16.42], [6.5, 1.25, 18.16], [6.5, 3.75, 21.29], [4.33, 2.5, 23.03], [6.5, 1.25, 25.12], [4.33, -0.0, 26.77], [4.35, 2.45, 28.45], [6.43, 1.28, 30.48], [4.39, 0.08, 32.3], [4.34, 5.0, 7.19], [4.34, 0.0, 8.93], [2.17, 6.26, 11.04], [4.33, 5.0, 12.68], [-0.0, 7.5, 14.33], [2.17, 6.25, 16.42], [4.33, 5.0, 18.16], [4.33, 7.5, 21.29], [2.17, 6.25, 23.03], [4.33, 5.0, 25.12], [2.17, 3.75, 26.77], [2.17, 6.25, 28.44], [4.39, 5.03, 30.49], [2.07, 3.76, 32.28], [-0.71, 6.31, 56.81], [0.73, 3.81, 56.33], [2.18, 6.31, 54.1], [-0.71, 6.31, 51.95], [0.74, 3.81, 51.06], [-0.71, 6.31, 49.02], [0.74, 3.81, 48.13], [2.18, 6.31, 45.99], [-0.71, 6.31, 43.86], [0.74, 3.81, 42.97], [-0.71, 6.31, 40.93], [0.74, 3.81, 40.04], [2.18, 6.31, 37.83], [-0.72, 6.28, 35.79], [0.74, 3.8, 34.96], [-0.71, 1.31, 56.81], [-3.6, 6.31, 56.33], [2.18, 1.31, 54.1], [-0.71, 1.31, 51.95], [-3.6, 6.31, 51.06], [-0.71, 1.31, 49.02], [-3.6, 6.31, 48.13], [2.18, 1.31, 45.99], [-0.71, 1.31, 43.86], [-3.6, 6.31, 42.97], [-0.71, 1.31, 40.93], [-3.6, 6.31, 40.04], [2.18, 1.3, 37.83], [-0.72, 1.32, 35.79], [-3.6, 6.3, 34.95], [3.62, 3.81, 56.81], [5.07, 1.31, 56.33], [-2.15, 3.81, 54.1], [3.62, 3.81, 51.95], [5.07, 1.31, 51.06], [3.63, 3.81, 49.02], [5.07, 1.31, 48.13], [-2.15, 3.81, 45.99], [3.62, 3.81, 43.86], [5.07, 1.31, 42.97], [3.63, 3.81, 40.93], [5.07, 1.31, 40.04], [-2.15, 3.8, 37.88], [3.65, 3.8, 35.79], [5.07, 1.3, 34.95]], "relaxed_positions_A": [[2.17, 1.25, 7.19], [-2.16, 3.75, 8.93], [0.0, 2.5, 11.04], [2.17, 1.25, 12.68], [-2.17, 3.75, 14.33], [0.0, 2.5, 16.42], [2.17, 1.25, 18.16], [2.17, 3.75, 21.29], [0.0, 2.5, 23.03], [2.17, 1.25, 25.12], [0.0, 0.0, 26.77], [0.04, 2.53, 28.44], [2.16, 1.26, 30.54], [4.35, 7.47, 32.3], [0.0, 5.0, 7.19], [0.01, 0.0, 8.93], [-2.16, 6.26, 11.04], [0.0, 5.0, 12.68], [-4.33, 7.5, 14.33], [-2.17, 6.25, 16.42], [0.0, 5.0, 18.16], [0.0, 7.5, 21.29], [-2.17, 6.25, 23.03], [0.0, 5.0, 25.12], [-2.17, 3.75, 26.77], [-2.2, 6.26, 28.44], [0.02, 4.92, 30.5], [6.51, 3.74, 32.29], [6.5, 1.25, 7.19], [2.17, 3.75, 8.93], [4.33, 2.5, 11.04], [6.5, 1.25, 12.68], [2.17, 3.75, 14.33], [4.33, 2.5, 16.42], [6.5, 1.25, 18.16], [6.5, 3.75, 21.29], [4.33, 2.5, 23.03], [6.5, 1.25, 25.12], [4.33, 0.0, 26.77], [4.35, 2.46, 28.43], [6.41, 1.28, 30.48], [4.37, 0.03, 32.31], [4.34, 5.0, 7.19], [4.34, 0.0, 8.93], [2.17, 6.26, 11.04], [4.33, 5.0, 12.68], [0.0, 7.5, 14.33], [2.17, 6.25, 16.42], [4.33, 5.0, 18.16], [4.33, 7.5, 21.29], [2.17, 6.25, 23.03], [4.33, 5.0, 25.12], [2.17, 3.75, 26.77], [2.17, 6.25, 28.42], [4.4, 5.06, 30.49], [2.15, 3.76, 32.31], [-0.72, 6.3, 56.8], [0.73, 3.8, 56.32], [2.18, 6.3, 54.09], [-0.71, 6.3, 51.93], [0.73, 3.8, 51.04], [-0.71, 6.3, 49.01], [0.73, 3.8, 48.12], [2.18, 6.3, 45.98], [-0.71, 6.3, 43.85], [0.73, 3.8, 42.96], [-0.71, 6.3, 40.92], [0.73, 3.8, 40.03], [2.18, 6.3, 37.88], [-0.72, 6.27, 35.71], [0.73, 3.79, 34.98], [-0.72, 1.3, 56.8], [-3.6, 6.3, 56.32], [2.18, 1.3, 54.09], [-0.71, 1.3, 51.93], [-3.6, 6.3, 51.04], [-0.71, 1.3, 49.01], [-3.6, 6.3, 48.12], [2.18, 1.3, 45.98], [-0.71, 1.3, 43.85], [-3.6, 6.3, 42.96], [-0.71, 1.3, 40.92], [-3.6, 6.3, 40.03], [2.18, 1.3, 37.87], [-0.73, 1.32, 35.71], [-3.6, 6.3, 34.98], [3.62, 3.8, 56.8], [5.06, 1.3, 56.32], [-2.15, 3.8, 54.09], [3.62, 3.8, 51.93], [5.07, 1.3, 51.04], [3.62, 3.8, 49.01], [5.07, 1.3, 48.12], [-2.15, 3.8, 45.98], [3.62, 3.8, 43.85], [5.07, 1.3, 42.96], [3.62, 3.8, 40.92], [5.07, 1.3, 40.03], [-2.15, 3.8, 37.92], [3.65, 3.8, 35.71], [5.06, 1.29, 34.98]], "largest_force_eV_per_A": 0.016}, "notes_on_the_results": {"warnings": ["Spin–orbit coupling may close or invert Bi₂GeTe₄'s gap, so its edges may be out by a few tenths of an eV.", "The comparison with measurements had no search of the whole zone, and took every spin–orbit shift from r²SCAN, so it doesn't test how the edges of Bi₂GeTe₄ and BaMg₂Bi₂ are found here."], "why_null": "Values of valence_offset_eV, conduction_offset_eV, interface_dipole_eV and alignment that aren't known to be sound are left out."}, "run_times": ["structure search with the learned potential PET-MAD and D3 (101 atoms): 79 s on 16 vCPUs (AMD EPYC).", "r²SCAN+rVV10 potentials and edges of a bulk crystal in our DFT code, 2 runs (5 to 7 atoms): 4 to 7 s each on 16 vCPUs (AMD EPYC).", "HSE06 band edges of a bulk crystal in our DFT code, 2 runs (5 to 7 atoms): 9 to 14 s each on 16 vCPUs (AMD EPYC).", "r²SCAN+rVV10 relaxation of a slab in our DFT code, 3 runs (45 to 101 atoms): 60 to 356 s each on 16 vCPUs (Intel Xeon).", "r²SCAN+rVV10 single point of a slab in our DFT code, 3 runs (45 to 101 atoms): 62 to 648 s each on 16 vCPUs (Intel Xeon).", "HSE06 band edges of Bi₂GeTe₄, at listed points and over the zone, in our DFT code (7 atoms): 21 s on 16 vCPUs (Intel Xeon).", "HSE06 band edges of Bi₂GeTe₄ over the zone, without and with spin–orbit coupling, each started from r²SCAN, in our DFT code (7 atoms): 93 s on 16 vCPUs (Intel Xeon).", "HSE06 band edges of BaMg₂Bi₂, at listed points and over the zone, in our DFT code (5 atoms): 14 s on 16 vCPUs (Intel Xeon).", "HSE06 band edges of BaMg₂Bi₂ over the zone, without and with spin–orbit coupling, each started from r²SCAN, in our DFT code (5 atoms): 392 s on 16 vCPUs (Intel Xeon)."]}